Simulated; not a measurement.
{"title": "Electromigration barriers: the Si interstitial in Hf2Si", "crystal": {"formula": "Hf2Si", "structure": "CuAl2 type", "space group": "I4/mcm (140)", "r²SCAN conventional cell's edges in Å, and its angles": [6.557, 6.557, 5.171, 90.0, 90.0, 90.0]}, "method": "Plane-wave PAW DFT in our DFT code, in a periodic cell of 96 sites, at the perfect crystal's lattice at 0 K, with no spin–orbit coupling or zero-point energy. The learned potential PET-MAD proposed the starting structures, and gives none of the values. Structures and vibrations are r²SCAN's, without spin, with 0.25 eV of Gaussian smearing and k-points about 0.24 Å⁻¹ apart. Energies are single points on an interpolated mesh that is three times as fine, extrapolated from 0.15 eV of smearing to none, each with a search for lower electronic and magnetic states at 0.34 Å⁻¹. PBEsol and RPBE take those structures, scaled to their own volumes of the crystal. The smooth cutoff's middle is 360 eV in r²SCAN and 360 eV in the others. Each energy is corrected to zero pressure, by r²SCAN's stress and bulk modulus. The vibrations of form 2 were run separately, in 6 minutes on an H100, and aren't among its listed runs.", "lab_check": "This method missed its lab check. The main method differed from the measured values of 12 energies of vacancies' formation and migration by 12% on average; 5 elements' activation energies of self-diffusion by 3% on average; 5 elements' diffusion coefficients at high temperatures by a factor of 6.9 on average (all too low); 7 tracers' activation energies in compounds by 27% on average (5 too high); and 4 tracers' diffusion coefficients in compounds by a factor of 110 on average (all too low). Those are in Al, Co, Cu, Mo, MoSi2, Ni2Si, Ni3Al, NiAl, TiAl and W, and we found no firm value for Ru, Rh or Ir. Only the compounds' tracers were outside our limits. Compounds were taken as exactly stoichiometric, though a slight excess of one element can move their energies by more than these misses.", "our_tests": "In r²SCAN, in five or six crystals of high symmetry, cells of over twice the size moved 24 single defects' formation energies by 2% on average (0.13 eV at most), and 10 vacancies' barriers by 2% (0.08 eV). One of those cells' 9 searches for an interstitial missed its lowest form, by 0.2 eV. Denser k-points moved such energies by under 1% on average, and prefactors by up to threefold. A second search, on another potential, repeated 20 of 20 defects' barriers, and VASP's single points differed on 13 by under 1% on average (0.04 eV at most). A search can still miss a lower form or route. ", "about": "As this defect travels it carries 1 Si atom with it. A migration barrier is the highest saddle of the lowest route found on which the defect advances without end, over the lowest form that has the same atoms, which needn't lie on that route. How much it carries depends on its number too, so the activation energy adds its formation energy, with atoms taken from or given to the bulk. That is an effective energy at 300 °C, with the chemical potentials that the bulk's single defects set at the exact composition. Rates are from classical harmonic transition-state theory, with the forms in equilibrium with each other, and are poor for barriers under about 0.15 eV. All methods use r²SCAN's vibrations of all the free atoms, in which any mode under 1.0 THz counts as that, but for a saddle's unstable one. Diffusion is that of a walk on the listed hops. A hop with no prefactor of its own takes that of r²SCAN's limiting one, and a form with no vibrations of its own takes the entropy of r²SCAN's lowest. The walk's count of parallel paths can be threefold off. The temperatures stand for a working chip, an accelerated test and the hottest step in making its wiring, at zero pressure. The current's force isn't calculated here. Lengths are in Å, volumes in Å³, charges in e and moments in μB. Bader charges are rough, and are left out where the program found their basins unstable.", "search": {"about": "The potential tried the extra atom's hops, alone and in exchange with a neighbour. The defect could have at most two further misplaced atoms or empty sites, within about 5 Å. It sought no saddle over 7 eV. r²SCAN screened the likely hops by single points, and refined the lowest routes by climbing-image elastic bands.", "on the potential": {"forms": 3, "elastic bands": 269}, "in r²SCAN": {"single points": 11, "relaxations": 4, "elastic bands": 3}}, "effective formation energy of its lowest form, eV": {"r²SCAN": 4.72, "PBEsol": 4.51, "RPBE": 4.36, "spread": "0.36 eV, or 8% of their mean size"}, "supercell": [[0.0, 13.1143, 0.0], [-13.1143, 0.0, 0.0], [-6.5571, 6.5571, 10.3427]], "perfect crystal, in r²SCAN": {"Si": {}, "Hf": {}}, "forms, with energies over each method's lowest": [{"form": 1, "energy, eV": {"r²SCAN": 0.0, "PBEsol": 0.11, "RPBE": 0.0}, "in r²SCAN": {"parts": [{"part": "Si interstitial", "neighbours": {"Hf": "2 at 2.28, 2 at 2.57, 2 at 2.85", "Si": "1 at 2.42"}}], "other atoms far off any site, with that distance": [["Hf", 0.63], ["Hf", 0.63]], "structure": {"elements, in order": "Si33Hf64", "positions": [[-6.5877, 13.1143, 1.2928], [-6.5641, 13.1071, 3.8829], [-13.1504, 13.1141, 1.2928], [-13.1441, 13.1071, 3.9399], [-9.7639, 3.4378, 3.985], [-9.8256, 16.4448, 6.5029], [-6.5453, 6.5571, 1.2928], [-6.5521, 6.573, 3.8686], [-3.2801, 3.2625, 3.8685], [-16.3827, 16.3406, 6.4252], [-13.117, 6.5571, 1.2928], [-13.1158, 6.5794, 3.8799], [-13.1162, 6.5844, 6.4657], [-13.1213, 6.5643, 9.0454], [-9.8442, 9.8553, 3.8637], [-9.8363, 9.843, 6.4676], [-6.5679, 6.5747, 6.4406], [-6.5873, 6.5644, 8.9881], [-3.2769, 9.8338, 3.8684], [-16.3934, 9.8284, 6.4606], [-16.4013, 9.8161, 9.0645], [-9.834, 3.2965, 1.3389], [-13.1248, 13.0967, 6.4875], [-13.1092, 13.0984, 9.0596], [-9.8341, 9.8375, 9.0598], [-3.2767, 3.2759, 1.2934], [-6.559, 13.087, 6.4626], [-6.5586, 13.092, 9.0483], [-16.321, 16.2335, 8.9432], [-9.8343, 9.8179, 1.2467], [-9.8373, 16.4088, 9.0597], [-3.2768, 9.8383, 1.2921], [2.3859, -0.0007, 1.2925], [-5.5328, 2.2489, 0.0063], [-7.5981, 2.2617, 2.6231], [-4.3094, 14.1302, 2.5743], [-2.2389, 1.0383, 0.002], [-12.0481, 2.2079, 0.0583], [-14.1484, 2.2708, 2.602], [-10.9867, 14.4938, 3.0917], [-8.7921, 1.0228, -0.0479], [-8.7941, 5.5725, 2.579], [-10.8696, 5.5889, 5.2068], [-7.5619, 4.3374, 5.1873], [-5.528, 4.3059, 2.5771], [-5.528, 8.8084, 0.0084], [-7.5888, 8.8131, 2.5683], [-4.3008, 7.5852, 2.5787], [-2.2494, 7.5878, -0.0006], [-2.2494, 5.5264, 2.5861], [-4.3005, 5.525, 5.1456], [-14.1661, 4.3383, 5.1728], [-12.0866, 4.3484, 2.6108], [-12.0866, 8.7657, -0.0252], [-14.1346, 8.8226, 2.5781], [-10.8667, 7.6037, 2.5766], [-8.7941, 7.5418, 0.0066], [-12.0827, 8.8257, 5.1644], [-14.1444, 8.8152, 7.7583], [-10.8669, 7.6042, 7.7615], [-8.807, 7.6129, 5.1606], [-8.7921, 12.0916, 2.6338], [-10.8577, 12.0965, 5.2137], [-7.5872, 10.8561, 5.1701], [-5.5327, 10.8653, 2.5792], [-5.5267, 8.8113, 5.1683], [-7.5892, 8.811, 7.7472], [-17.4149, 7.575, 7.7148], [-15.3688, 7.5875, 5.1596], [-2.239, 12.0759, 2.5835], [-4.3098, 12.0672, 5.1667], [-14.1462, 10.8605, 5.1808], [-12.0484, 10.9061, 2.5274], [-15.3641, 12.0586, 7.7676], [-10.8666, 5.5106, 0.0089], [-7.5887, 4.3012, 0.0171], [-12.0838, 10.86, 7.7599], [-12.1352, 15.4562, 5.3179], [-14.119, 15.3339, 7.7408], [-10.8576, 14.1464, 7.7826], [-8.7874, 14.1697, 5.2218], [-8.8116, 12.0839, 7.7685], [-4.3008, 5.529, 0.0069], [-1.0203, 4.2916, 0.0075], [-5.5256, 10.8457, 7.7638], [-5.5336, 15.3415, 5.1524], [-7.609, 15.3329, 7.7555], [-17.4267, 14.0824, 7.7214], [-15.3746, 14.1117, 5.1652], [-15.3445, 5.5017, 7.7063], [-10.9876, 11.7346, -0.5075], [-7.5982, 10.8526, -0.0374], [-12.0908, 17.4441, 7.7758], [-8.8176, 5.5596, 7.7629], [-4.3095, 12.0982, 0.0112], [-1.0342, 10.8434, -0.0166], [-5.5782, 17.3292, 7.6099]]}}}, {"form": 2, "energy, eV": {"r²SCAN": 0.03, "PBEsol": 0.0, "RPBE": 0.04}, "in r²SCAN": {"parts": [{"part": "Si interstitial", "neighbours": {"Hf": "1 at 2.30, 2 at 2.41, 2 at 2.62", "Si": "4 at 2.74"}}], "other atoms far off any site, with that distance": [["Hf", 0.62]], "its vibrations' entropy over form 1's, with thermal expansion, in k": 0.5, "its share of these defects at 300 °C": 0.28}}], "hops, with energies likewise": [{"hop": 1, "from form": 2, "to form": 1, "moves": ["Si goes 1.68 Å"], "saddle, eV": {"r²SCAN": 0.45, "PBEsol": 0.42, "RPBE": 0.39}, "r²SCAN Vineyard prefactor from form 1, THz": 6.1}, {"hop": 2, "from form": 2, "to form": 2, "moves": ["Si goes 3.47 Å", "Hf goes 0.87 Å along about ⟨210⟩"], "saddle, eV": {"r²SCAN": 1.59, "PBEsol": 1.62, "RPBE": 1.5}, "r²SCAN Vineyard prefactor from form 1, THz": 9.4}], "directions": {"in the basal plane": {"the hops in one period of r²SCAN's route, each in some orientation and sense": [2, 2], "limiting hop": {"r²SCAN": 2, "PBEsol": 2, "RPBE": 2}, "migration barrier, eV": {"r²SCAN": 1.59, "PBEsol": 1.62, "RPBE": 1.5, "spread": "0.13 eV, or 8% of their mean size"}, "form 1 isn't on this route, whose barrier from its own lowest form is, in eV": {"r²SCAN": 1.56, "PBEsol": 1.62, "RPBE": 1.46}, "activation energy, with its formation, eV": {"r²SCAN": 6.31, "PBEsol": 6.13, "RPBE": 5.86, "spread": "0.45 eV, or 7% of their mean size"}, "r²SCAN migration volume": 0.6, "rates": {"r²SCAN unstable mode, i THz": 2.1, "r²SCAN Vineyard prefactor from form 1, in the fixed cell, THz": 9.4, "prefactor with thermal expansion, as used, THz": 11.0, "prefactor in a method with another limiting hop or lowest form, from r²SCAN's vibrations of those, with thermal expansion, as used, THz": {"PBEsol": 6.8}, "log10 of the passages over one such saddle each way, per second, over the number of defects in the lowest form": {"100 °C": {"r²SCAN": -8.5, "PBEsol": -9.1, "RPBE": -7.2, "spread": 1.9}, "300 °C": {"r²SCAN": -1.0, "PBEsol": -1.4, "RPBE": -0.1, "spread": 1.3}, "400 °C": {"r²SCAN": 1.1, "PBEsol": 0.7, "RPBE": 1.8, "spread": 1.1}}}, "log10 of the defect's own diffusion coefficient at 300 °C, in cm²/s": {"r²SCAN": -16.1, "PBEsol": -16.2, "RPBE": -15.2}, "limiting saddle, in r²SCAN": {"moving atoms": [{"element": "Si", "off the straight line": 0.51, "neighbours": {"Si": "2 at 2.21", "Hf": "1 at 2.29, 1 at 2.66"}}, {"element": "Hf", "off the straight line": 0.81, "neighbours": {"Si": "1 at 2.29, 2 at 2.58", "Hf": "1 at 2.68, 1 at 2.71, 2 at 2.90"}}], "structure": {"elements, in order": "Si33Hf64", "positions": [[-6.5665, 13.1363, 1.2942], [-6.5347, 13.1265, 3.8557], [-13.0077, 13.0295, 1.3603], [-13.1098, 13.0986, 3.8798], [-9.8573, 3.2766, 3.8676], [-9.8581, 16.3614, 6.4377], [-6.5974, 6.5898, 1.3045], [-6.5843, 6.5782, 3.9025], [-3.283, 3.2992, 3.8893], [-16.3768, 16.39, 6.4527], [-13.0947, 6.5851, 1.3132], [-13.0874, 6.5694, 3.9065], [-13.0918, 6.5694, 6.487], [-13.1236, 6.5792, 9.0485], [-9.8197, 9.8329, 3.89], [-9.8401, 9.8563, 6.4534], [-6.5527, 6.5415, 6.4629], [-6.4505, 6.4724, 8.9824], [-3.301, 9.8042, 3.905], [-16.4145, 9.8337, 6.4751], [-16.4242, 9.8359, 9.061], [-9.8671, 3.2788, 1.2817], [-13.1414, 13.1353, 6.4402], [-13.1545, 13.147, 9.0382], [-9.9735, 10.1715, 8.8443], [-3.4163, 3.6144, 1.4984], [-6.5303, 13.1265, 6.4362], [-6.5375, 13.1422, 9.0295], [-16.3716, 16.3851, 9.0334], [-9.8145, 9.8279, 1.3093], [-9.8282, 16.3654, 9.036], [-3.2711, 9.8083, 1.3067], [-2.5391, 2.243, 0.0], [-7.6076, 2.2533, 2.5737], [-4.2527, 14.1429, 2.5156], [-2.0832, -0.0023, 0.0], [-12.1395, 2.2295, 0.0], [-14.2134, 2.2019, 2.5033], [-10.8573, 14.134, 2.581], [-8.8186, 1.0316, 0.0], [-8.8222, 5.5283, 2.591], [-10.8645, 5.5252, 5.1781], [-7.5951, 4.2895, 5.1612], [-5.6284, 4.3584, 2.6222], [-5.5327, 8.8098, 0.0], [-7.5921, 8.8128, 2.6081], [-4.3398, 7.5949, 2.6082], [-2.2372, 7.5933, 0.0], [-2.2226, 5.6348, 2.6395], [-4.3103, 5.5406, 5.1757], [-14.1366, 4.3146, 5.1635], [-12.1241, 4.2931, 2.5771], [-12.017, 8.7681, 0.0], [-14.1405, 8.7908, 2.6193], [-10.8508, 7.5893, 2.6076], [-8.8245, 7.5896, 0.0], [-12.0751, 8.8085, 5.1988], [-14.1647, 8.8105, 7.769], [-10.8098, 7.5858, 7.8271], [-8.8144, 7.5911, 5.2053], [-8.7971, 12.0855, 2.5904], [-10.8674, 12.0978, 5.167], [-7.5795, 10.8718, 5.1792], [-5.5357, 10.8536, 2.6001], [-5.5484, 8.8034, 5.1962], [-7.6562, 8.7591, 7.8394], [-17.4144, 7.5768, 7.7617], [-15.3637, 7.5851, 5.1948], [-2.2337, 12.0038, 2.6763], [-4.3074, 12.0823, 5.1646], [-14.1523, 10.8466, 5.1815], [-12.05, 10.815, 2.6289], [-15.3793, 12.0854, 7.7517], [-10.8747, 5.5341, 0.0], [-7.6141, 4.3297, 0.0], [-12.1855, 10.9156, 7.7204], [-12.1055, 15.3606, 5.1465], [-14.1493, 15.3699, 7.7346], [-10.8969, 14.1521, 7.7345], [-8.8065, 14.1422, 5.1479], [-8.7797, 12.192, 7.7032], [-4.3722, 5.6536, 0.0], [-1.0652, 4.4517, 0.0], [-5.567, 10.8502, 7.7655], [-5.518, 15.3656, 5.1439], [-7.5834, 15.348, 7.7233], [-17.4079, 14.1464, 7.7351], [-15.3715, 14.1483, 5.1374], [-15.3542, 5.5283, 7.7523], [-10.8204, 12.0422, 0.0], [-7.5861, 10.8696, 0.0], [-12.0928, 17.4108, 7.7425], [-8.7909, 5.4467, 7.6664], [-4.4885, 11.9201, 0.0], [-0.937, 10.6553, 0.0], [-5.4928, 17.3721, 7.7138], [-5.5147, 2.3108, 0.0]]}}}, "along c": {"the hops in one period of r²SCAN's route, each in some orientation and sense": [1, 1, 1, 1], "limiting hop": {"r²SCAN": 1, "PBEsol": 1, "RPBE": 1}, "migration barrier, eV": {"r²SCAN": 0.45, "PBEsol": 0.42, "RPBE": 0.39, "spread": "0.05 eV, or 12% of their mean size"}, "activation energy, with its formation, eV": {"r²SCAN": 5.16, "PBEsol": 4.93, "RPBE": 4.76, "spread": "0.41 eV, or 8% of their mean size"}, "r²SCAN migration volume": -1.4, "rates": {"r²SCAN unstable mode, i THz": 2.5, "r²SCAN Vineyard prefactor from form 1, in the fixed cell, THz": 6.1, "prefactor with thermal expansion, as used, THz": 4.4, "prefactor in a method with another limiting hop or lowest form, from r²SCAN's vibrations of those, with thermal expansion, as used, THz": {"PBEsol": 2.7}, "log10 of the passages over one such saddle each way, per second, over the number of defects in the lowest form": {"100 °C": {"r²SCAN": 6.6, "PBEsol": 6.7, "RPBE": 7.3, "spread": 0.7}, "300 °C": {"r²SCAN": 8.7, "PBEsol": 8.7, "RPBE": 9.2, "spread": 0.5}, "400 °C": {"r²SCAN": 9.3, "PBEsol": 9.3, "RPBE": 9.7, "spread": 0.4}}}, "log10 of the defect's own diffusion coefficient at 300 °C, in cm²/s": {"r²SCAN": -6.9, "PBEsol": -6.5, "RPBE": -6.4}, "limiting saddle, in r²SCAN": {"moving atoms": [{"element": "Si", "off the straight line": 0.14, "neighbours": {"Hf": "1 at 2.31, 1 at 2.34, 1 at 2.39, 1 at 2.48", "Si": "1 at 2.55"}}], "structure": {"elements, in order": "Si33Hf64", "positions": [[-6.5632, 13.1239, 1.2734], [-6.5962, 13.1037, 3.9188], [-13.108, 13.0999, 1.3042], [-13.1414, 13.1039, 3.8621], [-9.8421, 3.2754, 3.8732], [-9.8315, 16.3585, 6.435], [-6.568, 6.5629, 1.3062], [-6.5656, 6.5681, 3.8843], [-3.2485, 3.3695, 3.9418], [-16.3871, 16.423, 6.482], [-13.108, 6.5577, 1.295], [-13.1055, 6.5658, 3.8823], [-13.1117, 6.5695, 6.4591], [-13.1331, 6.5485, 9.0309], [-9.8415, 9.8319, 3.8779], [-9.8461, 9.8331, 6.4594], [-6.5535, 6.5635, 6.4602], [-6.5054, 6.5329, 9.0083], [-3.2743, 9.8527, 3.8657], [-16.3914, 9.8453, 6.4603], [-16.3999, 9.8428, 9.0452], [-9.8453, 3.2827, 1.2992], [-13.1301, 13.1048, 6.4488], [-13.1245, 13.1117, 9.0371], [-9.8377, 9.8636, 9.0454], [-3.2817, 3.3169, 1.3221], [-6.5679, 13.1043, 6.4731], [-6.5566, 13.1044, 9.0523], [-16.3916, 16.3997, 9.0575], [-9.8386, 9.8359, 1.2918], [-9.7789, 16.2563, 8.9455], [-3.255, 9.7815, 1.3221], [-4.1374, 0.57, 0.7246], [-7.6004, 2.2702, 2.6033], [-4.419, 14.3392, 2.9584], [-1.9713, 1.1633, -0.0995], [-12.0762, 2.2455, -0.0057], [-14.1487, 2.2651, 2.6088], [-10.8656, 14.1384, 2.5827], [-8.7898, 1.0455, -0.0006], [-8.8168, 5.5349, 2.5954], [-10.8603, 5.5288, 5.1677], [-7.6035, 4.3247, 5.1715], [-5.5398, 4.3366, 2.6067], [-5.5214, 8.7531, -0.0132], [-7.5947, 8.8088, 2.5876], [-4.311, 7.5788, 2.596], [-2.2401, 7.5474, 0.003], [-2.2388, 5.5658, 2.5998], [-4.3068, 5.562, 5.1867], [-14.1317, 4.3255, 5.1807], [-12.0858, 4.3136, 2.5832], [-12.0876, 8.8073, 0.0014], [-14.1365, 8.8029, 2.5826], [-10.8651, 7.5893, 2.5863], [-8.8123, 7.5901, -0.0008], [-12.0891, 8.8125, 5.1734], [-14.1483, 8.8165, 7.7461], [-10.8579, 7.5761, 7.7914], [-8.815, 7.585, 5.1723], [-8.8208, 12.0813, 2.5915], [-10.876, 12.0767, 5.1584], [-7.592, 10.8596, 5.1698], [-5.5232, 10.8699, 2.5846], [-5.5243, 8.8164, 5.1639], [-7.5747, 8.8151, 7.7233], [-17.4048, 7.5967, 7.7458], [-15.357, 7.6003, 5.1703], [-2.3368, 12.1599, 2.5387], [-4.3117, 12.0832, 5.1907], [-14.1501, 10.8645, 5.1625], [-12.0904, 10.8624, 2.5796], [-15.3759, 12.0936, 7.7504], [-10.8659, 5.5323, 0.001], [-7.6406, 4.3606, 0.0026], [-12.0956, 10.8744, 7.7423], [-12.0963, 15.3508, 5.1542], [-14.1584, 15.3505, 7.7497], [-10.8756, 14.0932, 7.7216], [-8.8201, 14.1274, 5.162], [-8.8095, 12.078, 7.7537], [-4.3233, 5.5243, 0.0052], [-1.0292, 4.3119, 0.012], [-5.5247, 10.8692, 7.7511], [-5.5593, 15.4108, 5.2473], [-7.5645, 15.3395, 7.7394], [-17.4234, 14.1484, 7.7706], [-15.3644, 14.1578, 5.1946], [-15.37, 5.5444, 7.7601], [-10.8477, 12.0895, 0.004], [-7.5931, 10.8539, 0.0037], [-12.1011, 17.3789, 7.6637], [-8.8005, 5.4981, 7.7378], [-4.4653, 11.5891, -0.1988], [-1.0466, 10.8568, -0.0211], [-5.5231, 17.4218, 7.7608], [-5.6333, 2.4113, -0.0081]]}}}}, "for reference, copper's vacancy, calculated alike": {"migration barrier, eV": {"r²SCAN": 0.81, "PBEsol": 0.82, "RPBE": 0.69}, "activation energy, with its formation, eV": {"r²SCAN": 1.96, "PBEsol": 2.07, "RPBE": 1.68}}, "run_times": ["r²SCAN relaxation of the crystal, and its stresses in each functional, in our DFT code (6 atoms): 113 s on 16 vCPUs (AMD EPYC).", "r²SCAN relaxation in our DFT code (96 atoms): 17 s on 16 vCPUs (AMD EPYC).", "r²SCAN single point, with a search for lower electronic states, in our DFT code (96 atoms): 505 s on 16 vCPUs (AMD EPYC).", "PBEsol single point, with a search for lower electronic states, in our DFT code (96 atoms): 305 s on 16 vCPUs (AMD EPYC).", "RPBE single point, with a search for lower electronic states, in our DFT code (96 atoms): 303 s on 16 vCPUs (AMD EPYC).", "r²SCAN vibrations in our DFT code, 4 runs (96 to 97 atoms): 15 to 861 s each on one H200.", "search for forms and paths on a learned potential (97 atoms): 4,962 s on 16 vCPUs (AMD EPYC).", "r²SCAN single points on proposed structures in our DFT code, 2 runs (97 atoms): 16 to 19 s each on one H200.", "r²SCAN relaxation in our DFT code, 4 runs (97 atoms): 9 to 16 s each on one H200.", "r²SCAN climbing-image elastic band in our DFT code (97 atoms): 45 s on one H100.", "r²SCAN climbing-image elastic band in our DFT code, 2 runs (97 atoms): 30 to 36 s each on one H200.", "r²SCAN single point, with a search for lower electronic states, in our DFT code, 4 runs (97 atoms): 25 to 30 s each on one H200.", "PBEsol single point, with a search for lower electronic states, in our DFT code, 4 runs (97 atoms): 17 to 23 s each on one H200.", "RPBE single point, with a search for lower electronic states, in our DFT code, 4 runs (97 atoms): 17 to 29 s each on one H200.", "r²SCAN vibrations, for some of the atoms, in our DFT code, 4 runs (97 atoms): 124 to 139 s each on one H100."]}